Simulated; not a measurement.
{"formula": "CaSb3", "space_group": "C2/m", "property": "orbital make-up of the electronic states", "method": {"name": "r²SCAN+rVV10, with Löwdin's projections of the states", "program": "our DFT code", "known_error": "In our tests on 61 crystals, our DFT code and VASP agreed within 0.05 eV on a centre and 1 point on a share nine times in ten, but another choice of orbitals often changes a share by 10 to 60% of itself, and typically moves a centre by 0.1 eV, or by 0.3 for an early metal's d and 0.7 for a metal's p."}, "notes": ["Our DFT code projects the states on free atoms' orbitals, made orthogonal by Löwdin's method, and our own script averages over energy, so counts and shares are approximate.", "A shell's centre is the mean energy of the middle 80% of its filled states, over all its element's atoms, and its marks are the means around their 10% and 90% points. Its count includes its share of the bonds, so a formally empty shell has one too.", "Energies are from the Fermi level, and states are counted down to −17 eV. A shell may have gaps between its marks, so its centre is a mean and needn't be a level. Weight in a distant band can pull a mark far out, and the centre too.", "Densities of states are of both spins, and are converged to about 5%, except beside narrow peaks and in dips. Those at the Fermi level are averaged over about 0.1 eV, so beside a steep edge they take in its tail.", "The rest of the states lies in shells that aren't named, such as most elements' outer s, or in no orbital, as between the atoms. Most metals' empty p shells aren't projected on, so their neighbours' counts and shares take in part of that weight.", "The empty d shell of Ca is projected on for the shares, and not for the counts.", "The d shell of Ca is wide enough to take in part of the neighbours' states, so its weight at the Fermi level can be too high.", "These states are calculated without spin–orbit coupling, which would split Sb 5p."], "structure": {"cell": {"a": 9.773, "b": 8.363, "c": 6.271, "beta": 111.25}, "sites": [["Ca", "4i", 0.1613, 0, 0.3149], ["Sb", "4i", 0.4705, 0, 0.7605], ["Sb", "8j", 0.1381, 0.2178, 0.7802]], "relaxed_in": "r²SCAN+rVV10", "starting_structure": "a guess, made by putting other elements into another crystal's structure, and relaxing or resizing it with learned potentials"}, "values": {"filled_shells": {"Sb 5s": {"electrons_per_atom": 1.8, "centre_eV": -9.34, "lower_mark_eV": -11.8, "upper_mark_eV": -4.7}, "Sb 5p": {"electrons_per_atom": 3.6, "centre_eV": -2.91, "lower_mark_eV": -6.9, "upper_mark_eV": -1.0}}, "states_at_the_fermi_level_per_eV_per_atom": 0.18, "mean_states_per_eV_per_atom_in_ranges_from_the_fermi_level": {"−1.5 to 0 eV": 0.45, "−0.3 to 0 eV": 0.16, "0 to 0.3 eV": 0.19, "0 to 1.5 eV": 0.39}, "shares_at_the_fermi_level_percent": {"Sb 5p": 77, "Ca 3d": 9, "Sb 5s": 8, "the rest": 6}, "states_at_the_fermi_level_per_eV_per_atom_of_its_element": {"Ca 3d": 0.068, "Sb 5s": 0.02, "Sb 5p": 0.19}}, "ground_state": {"method": "r²SCAN+rVV10", "program": "our DFT code", "energy_above_hull_meV_per_atom": 31, "magnetic_order": "none"}, "notes_on_the_results": {"notes": ["Within 1.5 eV of the Fermi level the density of states, per eV and atom and averaged over about 0.1 eV, is highest (0.82) at −1.40 eV. Within 1.5 eV of the Fermi level it is lowest (0.16) at −0.15 eV.", "The remaining notes are on the crystal's structure and ground state.", "Another structure of this formula, one built by analogy with a form of CaAs₃, in space group P-1, lies 16 meV per atom below the crystal."]}, "run_times": {"this_property": ["Our DFT code, r²SCAN+rVV10 single point with density of states, 2 runs (8 atoms, 6×6×6 k-mesh, 11×11×11 k-mesh for the density of states): 34 to 36 s each on 16 vCPUs (AMD EPYC).", "Of these, the runs added for the analysis of the shells (methods run: r²SCAN+rVV10) used 9.1 vCPU-minutes.", "Of these, the runs added for the analysis of the Fermi level (methods run: r²SCAN+rVV10) used 9.6 vCPU-minutes.", "A calculation may also rest on runs that weren't added for it."]}}